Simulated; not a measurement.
{"material": "P6₃/mmc Zn(0001) on C2/c LuNbO₄(010)", "family": "metals on semiconductors and insulators", "design": {"substrate": "LuNbO4", "film": "Zn", "fit": 1}, "method": "One abrupt interface between two stoichiometric slabs in vacuum, at 0 K, with the film strained to the substrate. Indices are on the axes of each space group's standard setting. Each crystal was relaxed beforehand in r²SCAN+rVV10 in VASP. The learned potential PET-MAD ranked its faces and endings, and with D3 chose the arrangement, and but for magnetic metals and some other magnets set the film's thinning and inner displacements and each slab's far face, which DFT holds as they are. r²SCAN+rVV10 in our DFT code (PAW, 480 eV, dipole correction) relaxed up to 6 Å on each side of the interface, and the same atoms of each slab alone, for up to three pairs of endings. The values are those of the pair with the highest work of separation less the cost of its two cuts, which is the potential's less what the bare slabs gain in DFT. Band edges are those of the unstrained bulk crystals in HSE06, plus any spin–orbit shift from r²SCAN in VASP, lined up by the atoms' potentials in each slab's middle, and followed to the interface along any field there.", "check_against_measurements": {"summary": "The barriers were compared with published measurements on 249 pairs, whatever face was measured and with a pair's two barriers related by its measured gap, and were 0.45 eV off for electrons and 0.53 for holes (root mean square), with the largest misses on wide gaps. Their differences between two substrates under one metal beat predicting none, though for electrons only narrowly without the gaps of over 5 eV, but those between two metals on one substrate didn't: they were 0.44 eV off against 0.38, though 70% of those measured at 0.2 eV or more had the right sign. The works were compared with those of 62 pairs, mostly from liquid drops on ceramics or glass and then raised by 28% (the median by which the solid metals' calculated surface energies exceed their liquids' measured surface tensions), and were 0.76 J/m² too high on average, most of all on nitrides, SiC and diamond, and their differences were worse than predicting none (1.04 against 0.54 J/m²). The dipole is unchecked. Where two metals' barriers were calculated to differ by 0.65 eV or more, the measured difference was typically a third of that, so a ranking of metals is the calculation's, and may not hold in real contacts. The 25 electron barriers that were calculated at 0.6 eV or less, with 1.5 eV or more for holes, were 0.5 eV too low on average. About a fifth of the library was added after this comparison: most of its magnets, ordered alloys and semimetals, every crystal of over 24 atoms, and those with Pr, Nd or a noble gas. Eleven electron barriers with those metals, seven of them Cr's, were then 0.77 eV off, or 0.43 without Cr on BN, which was 2.2 eV too low. Three more were stopped unfinished.", "properties": {"electron barrier": {"bar": "missed, with an error in a change of substrate of 0.63 eV, against a bar of 0.40 and 1.31 for predicting no change", "least_change_taken_as_resolved": "0.65 eV"}, "hole barrier": {"bar": "missed, with an error in a change of substrate of 0.80 eV, against a bar of 0.40 and 1.71 for predicting no change", "least_change_taken_as_resolved": "0.8 eV"}}, "failed": {"a barrier's change between two metals on one substrate": "an error of 0.44 eV, against a bar of 0.40 and 0.38 for predicting no change", "work of separation": "an error in a change of 1.04 J/m², against a bar of 0.45 and 0.54 for predicting no change"}}, "warnings": ["The 4f electrons of Lu are held in the core, as for a trivalent atom, by pslibrary's PAW files with an added f projector that was set by agreement with VASP.", "Nothing tests how far the two crystals would react in time, or whether this interface could be grown. Other faces, endings or oxygen contents can give very different values."], "caution": "Some of these results are doubtful; see the notes after them.", "substrate": {"formula": "LuNbO4", "space_group": "C2/c", "lattice_lengths_A": [6.954, 10.71, 5.019], "face": "(010)", "cells_in_the_ending": 1, "outer_planes_before_relaxing": "O₂, LuNb at 1.0 Å, O₂ at 1.9 Å, O₂ at 2.6 Å", "on_the_relaxed_bare_face": "each element's outermost atom lies at a depth of 0.0 Å for O, 1.0 Å for Lu and 1.0 Å for Nb", "hse06_gap_eV": 5.2, "r2scan_rvv10_gap_without_spin_orbit_coupling_eV": 4.1, "spin_orbit_coupling_included": true, "bare_ionisation_energy_eV": 8.66, "bare_electron_affinity_eV": 3.46}, "film": {"formula": "Zn", "space_group": "P6_3/mmc", "lattice_lengths_A": [2.628, 2.628, 4.727], "face": "(0001)", "cells_in_the_ending": 1, "outer_planes_before_relaxing": "Zn, Zn at 2.4 Å", "note": "The lattice lengths are the unstrained crystal's, and the bare levels the strained film's.", "bare_work_function_eV": 4.29}, "fit": "13 cells of Zn(0001) on 3 of LuNbO₄(010), with [5-4-10] along [100], in 77.6 Å² and 209 atoms; the film is strained by +3.0% and −3.1% in the plane and +0.4% along its normal", "values": {"electron_barrier_eV": 0.56, "hole_barrier_eV": 4.64, "work_of_separation_J_per_m2": 0.39, "shortest_distance_across_A": 2.34, "interface_dipole_eV": 0.27}, "standard_errors": {}, "definitions": {"electron_barrier_eV": "The substrate's conduction edge less the Fermi level.", "hole_barrier_eV": "The Fermi level less the substrate's valence edge.", "work_of_separation_J_per_m2": "The energy to part the interface into two relaxed slabs, with the film still strained.", "shortest_distance_across_A": "The shortest distance between an atom of the substrate and one of the film.", "interface_dipole_eV": "How far joining raises the film's levels against the substrate's, from where a common vacuum level puts them."}, "search": ["the learned potential PET-MAD, with D3's dispersion, relaxed 32 placings, and has a work of separation of 0.57 J/m² for this one", "LuNbO₄ ends, before relaxing and in one cell of its face, in O₂, LuNb at 1.0 Å, O₂ at 1.9 Å, O₂ at 2.6 Å", "Zn ends, before relaxing and in one cell of its face, in Zn, Zn at 2.4 Å"], "other_endings": [], "bonding": "shortest distance across 2.34 Å (Zn–O, the film's atom first); contacts within 1.17 times their covalent radii and 0.7 Å of both atoms' shortest: none", "structure": {"cell_A": [[-4.673, 5.151, 0.0], [-10.384, -5.151, 0.0], [0.0, 0.0, 46.08]], "symbols": "O O Lu Nb O O O O Nb Lu O O O O Lu Nb O O O O Nb Lu O O O O Lu Nb O O O O Nb Lu O O O O Lu Nb O O O O Nb Lu O O O O Lu Nb O O O O Nb Lu O O O O Lu Nb O O O O Nb Lu O O O O Lu Nb O O O O Nb Lu O O O O Lu Nb O O O O Nb Lu O O O O Lu Nb O O O O Nb Lu O O O O Lu Nb O O O O Nb Lu O O O O Lu Nb O O O O Nb Lu O O O O Lu Nb O O O O Nb Lu O O Zn Zn Zn Zn Zn Zn Zn Zn Zn Zn Zn Zn Zn Zn Zn Zn Zn Zn Zn Zn Zn Zn Zn Zn Zn Zn Zn Zn Zn Zn Zn Zn Zn Zn Zn Zn Zn Zn Zn Zn Zn Zn Zn Zn Zn Zn Zn Zn Zn Zn Zn Zn Zn Zn Zn Zn Zn Zn Zn Zn Zn Zn Zn Zn Zn", "substrate_atoms": 144, "positions_from_the_learned_potential_A": [[-5.23, -1.09, 6.68], [-7.31, 1.11, 6.68], [-8.61, 2.58, 7.68], [-6.28, 0.01, 7.71], [-7.15, 3.91, 8.55], [-5.05, 1.25, 8.55], [-7.61, 1.31, 9.35], [-4.93, -1.31, 9.36], [-8.78, 0.0, 10.13], [-6.1, 2.58, 10.37], [-4.97, 0.86, 11.24], [-2.56, -0.86, 11.24], [-7.4, 1.71, 12.09], [-4.8, 3.44, 12.09], [-6.27, 0.0, 13.0], [-8.61, 2.58, 13.19], [-9.76, 1.28, 14.03], [-2.79, -1.28, 14.03], [-4.95, 3.87, 14.71], [-7.25, 1.28, 14.71], [-6.1, 2.58, 15.55], [-8.78, 0.0, 15.75], [-7.31, 3.44, 16.66], [-9.91, 1.71, 16.66], [-5.06, -0.87, 17.44], [-7.48, 0.87, 17.44], [-8.61, 2.58, 18.35], [-6.27, 0.0, 18.55], [-7.07, 3.86, 19.39], [-5.13, 1.29, 19.39], [-7.64, 1.29, 20.07], [-4.91, -1.29, 20.07], [-8.78, 0.0, 20.9], [-6.1, 2.58, 21.1], [-4.98, 0.87, 22.01], [-2.55, -0.87, 22.01], [-7.41, 1.71, 22.86], [-4.79, 3.44, 22.86], [-1.25, 0.0, 23.69], [-8.62, 2.57, 23.96], [-9.83, 1.3, 24.77], [-2.72, -1.31, 24.78], [-4.84, 3.82, 25.53], [-7.36, 1.33, 25.53], [-6.1, 2.57, 26.26], [-8.81, 0.04, 26.45], [-7.06, 3.68, 27.4], [-10.11, 1.56, 27.4], [-4.89, 4.06, 6.68], [-2.29, 1.11, 6.68], [-3.59, 2.58, 7.68], [-1.26, 0.01, 7.71], [-12.51, -1.24, 8.55], [-10.42, -3.9, 8.55], [-2.59, 1.31, 9.35], [-4.59, 3.85, 9.36], [-3.76, 0.0, 10.13], [-11.46, -2.57, 10.37], [-10.34, -4.29, 11.24], [-12.59, -0.86, 11.24], [-2.38, 1.71, 12.09], [-10.17, -1.71, 12.09], [-1.25, 0.0, 13.0], [-3.59, 2.58, 13.19], [-4.74, 1.28, 14.03], [-12.83, -1.28, 14.03], [-10.32, -1.28, 14.71], [-2.23, 1.28, 14.71], [-11.47, -2.58, 15.55], [-3.76, -0.0, 15.75], [-12.68, -1.71, 16.66], [-4.89, 1.71, 16.66], [-4.72, 4.28, 17.44], [-2.47, 0.87, 17.44], [-3.59, 2.58, 18.35], [-1.25, -0.0, 18.55], [-12.44, -1.29, 19.39], [-10.49, -3.86, 19.39], [-2.62, 1.29, 20.07], [-4.57, 3.86, 20.07], [-3.76, 0.0, 20.9], [-11.47, -2.58, 21.1], [-10.34, -4.28, 22.01], [-12.59, -0.87, 22.01], [-2.38, 1.71, 22.86], [-10.16, -1.71, 22.89], [-11.29, 0.0, 23.69], [-3.58, 2.58, 23.96], [-4.81, 1.31, 24.78], [-12.75, -1.31, 24.77], [-10.21, -1.35, 25.59], [-2.34, 1.3, 25.53], [-11.46, -2.62, 26.31], [-3.76, -0.0, 26.45], [-12.47, -1.55, 27.39], [-5.14, 1.47, 27.4], [-10.25, -1.09, 6.68], [-12.33, 1.11, 6.68], [-8.96, -2.57, 7.68], [-11.29, 0.01, 7.71], [-7.49, -1.24, 8.55], [-10.07, 1.25, 8.55], [-7.96, -3.84, 9.35], [-9.95, -1.31, 9.36], [-13.8, 0.0, 10.13], [-6.45, -2.57, 10.37], [-9.99, 0.86, 11.24], [-7.57, -0.86, 11.24], [-7.74, -3.44, 12.09], [-5.15, -1.71, 12.09], [-11.29, 0.0, 13.0], [-8.96, -2.58, 13.19], [-10.1, -3.87, 14.03], [-7.81, -1.28, 14.03], [-5.3, -1.28, 14.71], [-12.27, 1.28, 14.71], [-6.45, -2.58, 15.55], [-13.8, 0.0, 15.75], [-7.66, -1.71, 16.66], [-10.25, -3.44, 16.66], [-10.08, -0.87, 17.44], [-12.5, 0.87, 17.44], [-8.96, -2.58, 18.35], [-11.29, 0.0, 18.55], [-7.42, -1.29, 19.39], [-10.15, 1.29, 19.39], [-7.98, -3.86, 20.07], [-9.93, -1.29, 20.07], [-13.8, 0.0, 20.9], [-6.45, -2.58, 21.1], [-9.99, 0.87, 22.01], [-7.57, -0.87, 22.01], [-7.75, -3.44, 22.89], [-5.14, -1.71, 22.86], [-6.28, -0.0, 23.69], [-8.96, -2.57, 23.98], [-10.16, -3.86, 24.78], [-7.75, -1.29, 24.79], [-5.19, -1.31, 25.52], [-7.7, -3.8, 25.59], [-6.45, -2.53, 26.32], [-13.77, -0.04, 26.45], [-7.4, -1.36, 27.43], [-10.51, -3.78, 27.43], [-8.92, -2.59, 39.4], [-8.68, -1.12, 37.02], [-8.9, -2.59, 34.73], [-8.64, -1.12, 32.43], [-8.91, -2.6, 30.17], [-11.6, -2.2, 39.4], [-11.36, -0.72, 37.02], [-11.58, -2.19, 34.73], [-11.36, -0.73, 32.44], [-11.62, -2.18, 30.13], [-12.59, 0.18, 39.4], [-7.68, -3.5, 37.02], [-12.57, 0.18, 34.73], [-7.69, -3.51, 32.48], [-12.62, 0.19, 30.09], [-2.89, 0.97, 39.4], [-2.65, 2.45, 37.02], [-2.87, 0.98, 34.73], [-2.68, 2.44, 32.41], [-2.91, 0.99, 30.11], [-3.89, 3.35, 39.4], [-14.03, -0.33, 37.02], [-3.87, 3.35, 34.73], [-14.08, -0.32, 32.42], [-4.01, 3.42, 30.07], [-10.6, -4.58, 39.4], [-10.36, -3.1, 37.02], [-10.58, -4.57, 34.73], [-10.37, -3.11, 32.42], [-10.63, -4.48, 29.51], [-5.57, 1.37, 39.4], [-5.33, 2.84, 37.02], [-5.54, 1.37, 34.73], [-5.36, 2.84, 32.36], [-5.52, 1.34, 29.55], [-6.56, 3.74, 39.4], [-1.65, 0.07, 37.02], [-6.54, 3.75, 34.73], [-1.64, 0.06, 32.38], [-6.65, 3.79, 29.53], [-7.24, -0.61, 39.4], [-7.0, 0.86, 37.02], [-7.22, -0.61, 34.73], [-6.97, 0.85, 32.44], [-7.24, -0.69, 29.49], [-8.24, 1.76, 39.4], [-8.0, 3.24, 37.02], [-8.22, 1.77, 34.73], [-7.96, 3.24, 32.34], [-8.13, 1.71, 30.1], [-4.57, -1.01, 39.4], [-4.33, 0.47, 37.02], [-4.55, -1.0, 34.73], [-4.35, 0.46, 32.41], [-4.6, -1.02, 30.11], [-9.92, -0.22, 39.4], [-9.68, 1.26, 37.02], [-9.9, -0.21, 34.73], [-9.65, 1.25, 32.4], [-9.88, -0.23, 30.09], [-6.24, -2.99, 39.4], [-6.01, -1.51, 37.02], [-6.22, -2.98, 34.73], [-6.01, -1.52, 32.42], [-6.23, -3.02, 30.12]], "relaxed_positions_A": [[-5.23, -1.09, 6.68], [-7.31, 1.11, 6.68], [-8.61, 2.58, 7.68], [-6.28, 0.01, 7.71], [-7.15, 3.91, 8.55], [-5.05, 1.25, 8.55], [-7.61, 1.31, 9.35], [-4.93, -1.31, 9.36], [-8.78, 0.0, 10.13], [-6.1, 2.58, 10.37], [-4.97, 0.86, 11.24], [-2.56, -0.86, 11.24], [-7.4, 1.71, 12.09], [-4.8, 3.44, 12.09], [-6.27, 0.0, 13.0], [-8.61, 2.58, 13.19], [-9.76, 1.28, 14.03], [-2.79, -1.28, 14.03], [-4.95, 3.87, 14.71], [-7.25, 1.28, 14.71], [-6.1, 2.58, 15.55], [-8.78, 0.0, 15.75], [-7.31, 3.44, 16.66], [-9.91, 1.71, 16.66], [-5.06, -0.87, 17.44], [-7.48, 0.87, 17.44], [-8.61, 2.58, 18.35], [-6.27, 0.0, 18.55], [-7.07, 3.86, 19.39], [-5.13, 1.29, 19.39], [-7.64, 1.29, 20.07], [-4.91, -1.29, 20.07], [-8.78, 0.0, 20.9], [-6.1, 2.58, 21.1], [-4.98, 0.87, 22.01], [-2.55, -0.87, 22.01], [-7.4, 1.7, 22.81], [-4.81, 3.45, 22.81], [-1.25, 0.0, 23.7], [-8.62, 2.57, 23.91], [-9.79, 1.28, 24.7], [-2.76, -1.29, 24.71], [-4.87, 3.85, 25.49], [-7.34, 1.3, 25.47], [-6.12, 2.58, 26.27], [-8.8, 0.02, 26.39], [-7.14, 3.67, 27.33], [-10.07, 1.53, 27.33], [-4.89, 4.06, 6.68], [-2.29, 1.11, 6.68], [-3.59, 2.58, 7.68], [-1.26, 0.01, 7.71], [-12.51, -1.24, 8.55], [-10.42, -3.9, 8.55], [-2.59, 1.31, 9.35], [-4.59, 3.85, 9.36], [-3.76, 0.0, 10.13], [-11.46, -2.57, 10.37], [-10.34, -4.29, 11.24], [-12.59, -0.86, 11.24], [-2.38, 1.71, 12.09], [-10.17, -1.71, 12.09], [-1.25, 0.0, 13.0], [-3.59, 2.58, 13.19], [-4.74, 1.28, 14.03], [-12.83, -1.28, 14.03], [-10.32, -1.28, 14.71], [-2.23, 1.28, 14.71], [-11.47, -2.58, 15.55], [-3.76, 0.0, 15.75], [-12.68, -1.71, 16.66], [-4.89, 1.71, 16.66], [-4.72, 4.28, 17.44], [-2.47, 0.87, 17.44], [-3.59, 2.58, 18.35], [-1.25, 0.0, 18.55], [-12.44, -1.29, 19.39], [-10.49, -3.86, 19.39], [-2.62, 1.29, 20.07], [-4.57, 3.86, 20.07], [-3.76, 0.0, 20.9], [-11.47, -2.58, 21.1], [-10.34, -4.28, 22.01], [-12.59, -0.87, 22.01], [-2.38, 1.7, 22.81], [-10.18, -1.7, 22.82], [-11.29, -0.0, 23.71], [-3.59, 2.58, 23.91], [-4.77, 1.29, 24.72], [-12.8, -1.28, 24.7], [-10.24, -1.31, 25.5], [-2.31, 1.29, 25.48], [-11.46, -2.6, 26.29], [-3.77, 0.0, 26.38], [-12.51, -1.53, 27.33], [-5.11, 1.48, 27.35], [-10.25, -1.09, 6.68], [-12.33, 1.11, 6.68], [-8.96, -2.57, 7.68], [-11.29, 0.01, 7.71], [-7.49, -1.24, 8.55], [-10.07, 1.25, 8.55], [-7.96, -3.84, 9.35], [-9.95, -1.31, 9.36], [-13.8, 0.0, 10.13], [-6.45, -2.57, 10.37], [-9.99, 0.86, 11.24], [-7.57, -0.86, 11.24], [-7.74, -3.44, 12.09], [-5.15, -1.71, 12.09], [-11.29, 0.0, 13.0], [-8.96, -2.58, 13.19], [-10.1, -3.87, 14.03], [-7.81, -1.28, 14.03], [-5.3, -1.28, 14.71], [-12.27, 1.28, 14.71], [-6.45, -2.58, 15.55], [-13.8, 0.0, 15.75], [-7.66, -1.71, 16.66], [-10.25, -3.44, 16.66], [-10.08, -0.87, 17.44], [-12.5, 0.87, 17.44], [-8.96, -2.58, 18.35], [-11.29, 0.0, 18.55], [-7.42, -1.29, 19.39], [-10.15, 1.29, 19.39], [-7.98, -3.86, 20.07], [-9.93, -1.29, 20.07], [-13.8, 0.0, 20.9], [-6.45, -2.58, 21.1], [-9.99, 0.87, 22.01], [-7.57, -0.87, 22.01], [-7.74, -3.45, 22.82], [-5.16, -1.7, 22.81], [-6.28, 0.0, 23.7], [-8.96, -2.58, 23.92], [-10.13, -3.87, 24.71], [-7.79, -1.27, 24.71], [-5.22, -1.29, 25.47], [-7.68, -3.84, 25.5], [-6.45, -2.55, 26.29], [-13.79, -0.01, 26.39], [-7.47, -1.44, 27.33], [-10.44, -3.7, 27.33], [-8.91, -2.6, 39.41], [-8.68, -1.13, 37.03], [-8.89, -2.6, 34.74], [-8.65, -1.12, 32.44], [-8.88, -2.6, 30.08], [-11.59, -2.21, 39.41], [-11.35, -0.73, 37.03], [-11.57, -2.2, 34.74], [-11.35, -0.73, 32.46], [-11.58, -2.19, 30.11], [-12.59, 0.17, 39.41], [-7.68, -3.5, 37.03], [-12.57, 0.18, 34.74], [-7.67, -3.5, 32.48], [-12.58, 0.19, 30.11], [-2.88, 0.96, 39.41], [-2.65, 2.44, 37.03], [-2.86, 0.97, 34.74], [-2.65, 2.43, 32.45], [-2.86, 0.97, 30.11], [-3.88, 3.34, 39.41], [-14.03, -0.33, 37.03], [-3.86, 3.35, 34.74], [-14.03, -0.33, 32.45], [-3.88, 3.35, 30.08], [-10.59, -4.58, 39.41], [-10.35, -3.11, 37.03], [-10.57, -4.58, 34.74], [-10.34, -3.11, 32.42], [-10.58, -4.57, 29.95], [-5.56, 1.36, 39.41], [-5.32, 2.84, 37.03], [-5.54, 1.36, 34.74], [-5.32, 2.83, 32.43], [-5.5, 1.35, 29.66], [-6.56, 3.74, 39.41], [-1.65, 0.06, 37.03], [-6.54, 3.74, 34.74], [-1.64, 0.06, 32.44], [-6.54, 3.73, 29.94], [-7.24, -0.62, 39.41], [-7.0, 0.85, 37.03], [-7.22, -0.62, 34.74], [-6.97, 0.86, 32.44], [-7.19, -0.62, 29.92], [-8.24, 1.76, 39.41], [-8.0, 3.23, 37.03], [-8.21, 1.76, 34.74], [-7.97, 3.23, 32.41], [-8.18, 1.74, 30.06], [-4.56, -1.02, 39.41], [-4.32, 0.46, 37.03], [-4.54, -1.01, 34.74], [-4.33, 0.46, 32.43], [-4.54, -1.02, 30.1], [-9.91, -0.23, 39.41], [-9.67, 1.25, 37.03], [-9.89, -0.22, 34.74], [-9.65, 1.25, 32.43], [-9.88, -0.24, 30.11], [-6.24, -3.0, 39.41], [-6.0, -1.52, 37.03], [-6.22, -2.99, 34.74], [-5.99, -1.52, 32.44], [-6.2, -3.01, 30.1]], "largest_force_eV_per_A": 0.055}, "notes_on_the_results": {"known_limit": "Against measurements of liquid metals on crystals with a gap, this method's works of separation did worse than predicting no change. They are those of ideal, clean faces, and can be many times the measured ones, above all on diamond, SiC and nitrides. Where our DFT code holds a lanthanide's 4f shell in the core, it uses pslibrary's PAW files with an added f projector. That projector was set by agreement with VASP, so a repeat in VASP isn't wholly independent. "}, "run_times": ["structure search with the learned potential PET-MAD and D3 (209 atoms): 523 s on 16 vCPUs (AMD EPYC).", "r²SCAN+rVV10 potentials and edges of a bulk crystal in our DFT code (12 atoms): 8 s on 16 vCPUs (AMD EPYC).", "HSE06 band edges of a bulk crystal in our DFT code (12 atoms): 42 s on 16 vCPUs (AMD EPYC).", "r²SCAN+rVV10 relaxation of a slab in our DFT code, 4 runs (144 to 209 atoms): 974 to 6,889 s each on 16 vCPUs (AMD EPYC).", "r²SCAN+rVV10 single point of a slab in our DFT code (209 atoms): 2,711 s on 60 vCPUs (Intel Xeon).", "r²SCAN+rVV10 single point of a slab in our DFT code (144 atoms): 615 s on 16 vCPUs (AMD EPYC).", "r²SCAN+rVV10 relaxation of a slab in our DFT code (65 atoms): 44 s on 16 vCPUs (AMD EPYC).", "r²SCAN+rVV10 single point of a slab in our DFT code (65 atoms): 196 s on 16 vCPUs (Intel Xeon)."]}